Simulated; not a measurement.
{"subject": "Diffusion of S along the Σ3 (111)[1-10] symmetric tilt boundary of Rh (fcc)", "series": ["Solutes and the host's own atoms diffusing along the Σ3 (111)[1-10] symmetric tilt boundary of Rh (fcc), in which the moving element changes", "Diffusion of S along grain boundaries of Rh (fcc), in which the boundary changes", "Diffusion of S along the Σ3 (111)[1-10] symmetric tilt boundary of metals, in which the host changes"], "method": "Plane-wave PAW r²SCAN, at a cutoff of 450 eV, with no spin–orbit coupling, zero-point energy, tunnelling or entropy. The periodic cell has 144 sites and one defect, 9.3 Å from its images. Its size is fixed, as are the atoms at its second boundary, 13.2 Å away. The perfect crystal's cell has 108 sites, and meshes that are about as dense. A learned potential proposed the defect's forms and the hops between them, some of several atoms at once, within about 4.5 Å of the boundary. An optimiser of ours then relaxed on r²SCAN's forces the forms that might be lowest, and the forms and saddles of the lowest routes, aiming at 0.03 eV/Å, on 6 k-points and with a Gaussian smearing of 0.25 eV. Those runs had no spin. It passed by those of the host's hops that the potential, corrected by the case's DFT results, put about 0.3 eV or more under their route's top. Hops in which atoms pass from site to site in a ring round the cell were left out. Each relaxed hop was traced from end to end, in steps that move no atom by more than about 1 Å, so a short one may have no points but its ends and its top. No frequencies were calculated. Each energy is a single point on 30 k-points, with a search for lower electronic states, extrapolated from a smearing of 0.15 eV. There the program solves a few k-points and interpolates to the rest, and the search's trials take a coarser mesh. The other methods are such single points on r²SCAN's deciding structures, on 30 k-points, scaled to their own volume of Rh: PBEsol (360 eV, lengths × 0.9943) and RPBE (360 eV, lengths × 1.0142). Lengths, charges and moments are r²SCAN's. A route is a chain of hops that carries S on without end, at least partly along the named direction, and its migration barrier is its highest point over that defect's lowest form. A guest and its vacancy or extra atom travel together, within about half the cell's width, so routes on which they part are left out. Each activation energy counts from the lowest state in its own cell, so where the boundary binds the mover it can have a higher one than the crystal and still carry more. An activation energy adds the cost of forming that defect from the lowest state of S in the same cell, with the host's atoms taken from or given to the perfect crystal.", "known_errors": "In random cases without a gap, a second search, twice as hard and on another potential, changed the easiest direction's value by 0.03 eV on average (2% of the mean value), and by over 0.1 eV in 4 of 32, and the other direction's by 0.02 eV on average (1% of the mean value), and by over 0.1 eV in 3 of 32. In tests, mostly of metals' grain boundaries, a new search in a cell of about twice the area changed the easiest direction's value by 0.15 eV on average (8% of the mean value), and by over 0.1 eV in 7 of 12, and the other direction's by 0.13 eV on average (6% of the mean value), and by over 0.1 eV in 3 of 11. One ordered boundary or interface at 0 K isn't a real one, which is more disordered and has many routes.", "lab_check": "This sort missed its lab check, of activation energies in metals. Differences between guests in one metal were off by 0.41 eV, or 148% of their measured size. Differences between metals' self-diffusion were off by 0.50 eV, or 54% of their measured size. Most guests' measurements are of the triple product, which includes segregation, and were compared with the route's top over the guest in the perfect crystal. The median of three of our higher-energy boundaries stood for a polycrystal. Each was taken in its easiest direction, though a real polycrystal needs the harder ones too.", "clean_boundary": {"method": "r²SCAN", "crystal": "fcc", "sigma": 3, "disorientation_deg": 60.0, "energy_J_m2": 0.133, "excess_volume_A": 0.0, "work_of_separation_J_m2": 4.39, "roomiest_hole_radius_A": 1.9, "roomiest_hole_radius_in_the_bulk_A": 1.9, "repeat_in_coincidence_cells": 1, "found_by": "A search of 3,485 trials on interatomic potentials, ranked by the learned PET-MAD, varied the grains' slide, the boundary's number of atoms and its repeat, at the crystal's composition. r²SCAN relaxed the lowest candidates, and this is the lowest of those that ended soundly, or the simplest that ties with it."}, "in_the_perfect_crystal": [{"defect": "S on a site", "searched": {"PET-MAD": {"starts": 5, "forms": 1}, "r²SCAN": {"forms": 1}}, "forms": [{"form": "A", "S": {"neighbours_A": {"Rh": [2.33, 2.34, 2.34, 2.34]}, "next_atom_beyond_those_A": 2.76, "Voronoi_volume_A3": 13.6, "from_the_nearest_Rh_site_A": 0.58, "Bader_charge_e": -0.33}, "over_the_lowest_form_eV": {"r²SCAN": 0.0}}], "lowest_form_over_the_lowest_state_of_S_here_eV": {"r²SCAN": 0.0, "PBEsol": 0.0, "RPBE": 0.0}}, {"defect": "S in place of Rh, with one Rh vacancy", "searched": {"PET-MAD": {"starts": 20, "forms": 13, "paths": 156}, "r²SCAN": {"forms": 2, "paths": 8, "further_tops_looked_at": 1}}, "forms": [{"form": "A", "S": {"neighbours_A": {"Rh": [2.31, 2.31, 2.32, 2.32]}, "next_atom_beyond_those_A": 2.85, "Voronoi_volume_A3": 15.9, "from_the_nearest_Rh_site_A": 0.9, "Bader_charge_e": -0.32}, "emptiest_Rh_site_before_it_was_emptied": {"neighbours_A": {"Rh": [2.69, 2.69, 2.69, 2.69, 2.69, 2.69, 2.69, 2.69, 2.69, 2.69, 2.69, 2.69]}, "next_atom_beyond_those_A": 3.8, "Voronoi_volume_A3": 13.7}, "nearest_atom_to_that_site_now_A": 1.79, "S_to_that_A": 1.79, "over_the_lowest_form_eV": {"r²SCAN": 0.0}}, {"form": "B", "S": {"neighbours_A": {"Rh": [2.29, 2.29, 2.42, 2.43]}, "next_atom_beyond_those_A": 2.76, "Voronoi_volume_A3": 14.8, "from_the_nearest_Rh_site_A": 0.54, "Bader_charge_e": -0.34}, "emptiest_Rh_site_before_it_was_emptied": {"neighbours_A": {"Rh": [2.69, 2.69, 2.69, 2.69, 2.69, 2.69, 2.69, 2.69, 2.69, 2.69, 2.69, 2.69]}, "next_atom_beyond_those_A": 3.8, "Voronoi_volume_A3": 13.7}, "nearest_atom_to_that_site_now_A": 2.57, "S_to_that_A": 2.57, "over_the_lowest_form_eV": {"r²SCAN": 0.26}}], "lowest_form_over_the_lowest_state_of_S_here_eV": {"r²SCAN": 1.12, "PBEsol": 1.4, "RPBE": 1.11}, "main_hops": [{"hop": 1, "between_forms": ["B", "A"], "atoms_that_move_A": [["S", 1.7]], "S_at_the_top": {"neighbours_A": {"Rh": [2.27, 2.32, 2.45, 2.57, 2.66, 2.81, 2.86]}, "next_atom_beyond_those_A": 2.94, "Voronoi_volume_A3": 15.0, "Bader_charge_e": -0.35}, "top_over_its_two_ends_eV": {"r²SCAN": [0.01, 0.26]}, "top_over_the_lowest_form_eV": {"r²SCAN": 0.26}}, {"hop": 2, "between_forms": ["B", "A"], "atoms_that_move_A": [["Rh", 2.61]], "Rh_at_the_top": {"neighbours_A": {"S": [2.23], "Rh": [2.47, 2.56, 2.64, 2.64, 2.85]}, "next_atom_beyond_those_A": 3.08, "Voronoi_volume_A3": 17.2, "Bader_charge_e": 0.13}, "top_over_its_two_ends_eV": {"r²SCAN": [0.79, 1.05]}, "top_over_the_lowest_form_eV": {"r²SCAN": 1.05}}], "lowest_route_in_any_direction": {"hops_in_a_repeat": 6, "repeat_A": 2.69, "highest_hop": 2, "migration_barrier_eV": {"r²SCAN": 1.05, "PBEsol": 1.11, "RPBE": 0.96}}}, {"defect": "S as an interstitial, or on a site beside an interstitial Rh atom", "searched": {"PET-MAD": {"starts": 45, "forms": 3, "paths": 24}, "r²SCAN": {"forms": 2, "paths": 1}}, "forms": [{"form": "A", "S": {"neighbours_A": {"Rh": [2.13, 2.13, 2.13, 2.13, 2.13, 2.13]}, "next_atom_beyond_those_A": 3.34, "Voronoi_volume_A3": 9.7, "from_the_nearest_Rh_site_A": 1.9, "Bader_charge_e": -0.2}, "over_the_lowest_form_eV": {"r²SCAN": 0.0}}, {"form": "B", "S": {"neighbours_A": {"Rh": [2.04, 2.04, 2.04, 2.04]}, "next_atom_beyond_those_A": 3.17, "Voronoi_volume_A3": 11.7, "from_the_nearest_Rh_site_A": 1.64, "Bader_charge_e": -0.05}, "over_the_lowest_form_eV": {"r²SCAN": 1.39}}], "lowest_form_over_the_lowest_state_of_S_here_eV": {"r²SCAN": 0.86, "PBEsol": 1.03, "RPBE": 0.73}, "main_hops": [{"hop": 1, "between_forms": ["B", "A"], "atoms_that_move_A": [["S", 1.64]], "S_at_the_top": {"neighbours_A": {"Rh": [2.01, 2.01, 2.02, 2.27]}, "next_atom_beyond_those_A": 2.67, "Voronoi_volume_A3": 10.9, "Bader_charge_e": -0.14}, "top_over_its_two_ends_eV": {"r²SCAN": [0.48, 1.87]}, "top_over_the_lowest_form_eV": {"r²SCAN": 1.87}}], "lowest_route_in_any_direction": {"hops_in_a_repeat": 2, "repeat_A": 2.69, "highest_hop": 1, "migration_barrier_eV": {"r²SCAN": 1.87, "PBEsol": 1.97, "RPBE": 1.74}}}], "at_the_boundary": [{"defect": "S on a site", "searched": {"PET-MAD": {"starts": 17, "forms": 6}, "r²SCAN": {"forms": 6}}, "forms": [{"form": "A", "S": {"height_A": 0.35, "neighbours_A": {"Rh": [2.33, 2.33, 2.34, 2.35]}, "next_atom_beyond_those_A": 2.73, "Voronoi_volume_A3": 13.6, "from_the_nearest_Rh_site_A": 0.57, "Bader_charge_e": -0.33}, "over_the_lowest_form_eV": {"r²SCAN": 0.0}}, {"form": "B", "S": {"height_A": 2.55, "neighbours_A": {"Rh": [2.33, 2.33, 2.34, 2.34]}, "next_atom_beyond_those_A": 2.73, "Voronoi_volume_A3": 13.6, "from_the_nearest_Rh_site_A": 0.57, "Bader_charge_e": -0.33}, "over_the_lowest_form_eV": {"r²SCAN": 0.03}}, {"form": "C", "S": {"height_A": 4.04, "neighbours_A": {"Rh": [2.33, 2.33, 2.34, 2.34]}, "next_atom_beyond_those_A": 2.74, "Voronoi_volume_A3": 13.6, "from_the_nearest_Rh_site_A": 0.57, "Bader_charge_e": -0.33}, "over_the_lowest_form_eV": {"r²SCAN": 0.09}}], "lowest_form_over_the_lowest_state_of_S_here_eV": {"r²SCAN": 0.0, "PBEsol": 0.0, "RPBE": 0.0}}, {"defect": "S in place of Rh, with one Rh vacancy", "searched": {"PET-MAD": {"starts": 59, "forms": 31, "paths": 211}, "r²SCAN": {"forms": 5, "paths": 4, "further_tops_looked_at": 8}}, "forms": [{"form": "A", "S": {"height_A": 0.0, "neighbours_A": {"Rh": [2.28, 2.3, 2.3, 2.39]}, "next_atom_beyond_those_A": 2.85, "Voronoi_volume_A3": 15.9, "from_the_nearest_Rh_site_A": 0.89, "Bader_charge_e": -0.32}, "emptiest_Rh_site_before_it_was_emptied": {"height_A": 0.0, "neighbours_A": {"Rh": [2.69, 2.69, 2.69, 2.69, 2.69, 2.69, 2.69, 2.69, 2.69, 2.69, 2.69, 2.69]}, "next_atom_beyond_those_A": 3.8, "Voronoi_volume_A3": 13.8}, "nearest_atom_to_that_site_now_A": 1.8, "S_to_that_A": 1.8, "over_the_lowest_form_eV": {"r²SCAN": 0.0}}, {"form": "B", "S": {"height_A": 2.21, "neighbours_A": {"Rh": [2.31, 2.31, 2.32, 2.32]}, "next_atom_beyond_those_A": 2.85, "Voronoi_volume_A3": 15.8, "from_the_nearest_Rh_site_A": 0.87, "Bader_charge_e": -0.32}, "emptiest_Rh_site_before_it_was_emptied": {"height_A": 2.2, "neighbours_A": {"Rh": [2.68, 2.68, 2.68, 2.69, 2.69, 2.69, 2.69, 2.69, 2.69, 2.69, 2.69, 2.69]}, "next_atom_beyond_those_A": 3.8, "Voronoi_volume_A3": 13.7}, "nearest_atom_to_that_site_now_A": 1.82, "S_to_that_A": 1.82, "over_the_lowest_form_eV": {"r²SCAN": 0.06}}, {"form": "C", "S": {"height_A": 0.75, "neighbours_A": {"Rh": [2.3, 2.3, 2.31, 2.31]}, "next_atom_beyond_those_A": 2.86, "Voronoi_volume_A3": 15.9, "from_the_nearest_Rh_site_A": 0.92, "Bader_charge_e": -0.32}, "emptiest_Rh_site_before_it_was_emptied": {"height_A": 2.2, "neighbours_A": {"Rh": [2.68, 2.68, 2.68, 2.69, 2.69, 2.69, 2.69, 2.69, 2.69, 2.69, 2.69, 2.69]}, "next_atom_beyond_those_A": 3.8, "Voronoi_volume_A3": 13.7}, "nearest_atom_to_that_site_now_A": 1.78, "S_to_that_A": 1.78, "over_the_lowest_form_eV": {"r²SCAN": 0.1}}, {"form": "D", "S": {"height_A": 1.42, "neighbours_A": {"Rh": [2.3, 2.31, 2.31, 2.31]}, "next_atom_beyond_those_A": 2.86, "Voronoi_volume_A3": 15.9, "from_the_nearest_Rh_site_A": 0.95, "Bader_charge_e": -0.32}, "emptiest_Rh_site_before_it_was_emptied": {"height_A": 0.0, "neighbours_A": {"Rh": [2.69, 2.69, 2.69, 2.69, 2.69, 2.69, 2.69, 2.69, 2.69, 2.69, 2.69, 2.69]}, "next_atom_beyond_those_A": 3.8, "Voronoi_volume_A3": 13.8}, "nearest_atom_to_that_site_now_A": 1.74, "S_to_that_A": 1.74, "over_the_lowest_form_eV": {"r²SCAN": 0.12}}], "lowest_form_over_the_lowest_state_of_S_here_eV": {"r²SCAN": 0.92, "PBEsol": 1.2, "RPBE": 0.93}, "main_hops": [{"hop": 1, "between_forms": ["C", "D"], "atoms_that_move_A": [["Rh", 2.57], ["S", 1.53]], "S_at_the_top": {"height_A": 2.54, "neighbours_A": {"Rh": [2.22, 2.31, 2.31, 2.31, 2.31]}, "next_atom_beyond_those_A": 2.75, "Voronoi_volume_A3": 12.2, "Bader_charge_e": -0.33}, "top_over_its_two_ends_eV": {"r²SCAN": [1.0, 0.98]}, "top_over_the_lowest_form_eV": {"r²SCAN": 1.11}}, {"hop": 2, "between_forms": ["B", "D"], "atoms_that_move_A": [["Rh", 2.56], ["S", 0.93]], "S_at_the_top": {"height_A": 2.58, "neighbours_A": {"Rh": [2.23, 2.29, 2.3, 2.31, 2.34]}, "next_atom_beyond_those_A": 2.71, "Voronoi_volume_A3": 12.2, "Bader_charge_e": -0.33}, "top_over_its_two_ends_eV": {"r²SCAN": [1.09, 1.02]}, "top_over_the_lowest_form_eV": {"r²SCAN": 1.15}}], "lowest_route_along_[1-10]": {"hops_in_a_repeat": 5, "repeat_A": {"[1-10]": 1.35, "[11-2]": 2.33}, "highest_hop": 2, "migration_barrier_eV": {"r²SCAN": 1.15, "PBEsol": 1.22, "RPBE": 1.07}}, "lowest_route_along_[11-2]": {"hops_in_a_repeat": 5, "repeat_A": {"[1-10]": 1.35, "[11-2]": 2.33}, "highest_hop": 2, "migration_barrier_eV": {"r²SCAN": 1.15, "PBEsol": 1.22, "RPBE": 1.07}}}, {"defect": "S as an interstitial, or on a site beside an interstitial Rh atom", "searched": {"PET-MAD": {"starts": 85, "forms": 11, "paths": 68}, "r²SCAN": {"forms": 3, "paths": 1}}, "forms": [{"form": "A", "S": {"height_A": 3.27, "neighbours_A": {"Rh": [2.13, 2.13, 2.13, 2.13, 2.14, 2.14]}, "next_atom_beyond_those_A": 3.33, "Voronoi_volume_A3": 9.7, "from_the_nearest_Rh_site_A": 1.88, "Bader_charge_e": -0.21}, "over_the_lowest_form_eV": {"r²SCAN": 0.0}}, {"form": "B", "S": {"height_A": 1.1, "neighbours_A": {"Rh": [2.13, 2.13, 2.13, 2.14, 2.14, 2.14]}, "next_atom_beyond_those_A": 3.33, "Voronoi_volume_A3": 9.7, "from_the_nearest_Rh_site_A": 1.9, "Bader_charge_e": -0.21}, "over_the_lowest_form_eV": {"r²SCAN": 0.08}}, {"form": "C", "S": {"height_A": 0.6, "neighbours_A": {"Rh": [2.04, 2.05, 2.06, 2.06]}, "next_atom_beyond_those_A": 2.84, "Voronoi_volume_A3": 11.5, "from_the_nearest_Rh_site_A": 1.6, "Bader_charge_e": -0.07}, "over_the_lowest_form_eV": {"r²SCAN": 1.14}}], "lowest_form_over_the_lowest_state_of_S_here_eV": {"r²SCAN": 0.93, "PBEsol": 1.12, "RPBE": 0.8}, "main_hops": [{"hop": 1, "between_forms": ["B", "C"], "atoms_that_move_A": [["S", 1.63]], "S_at_the_top": {"height_A": 0.78, "neighbours_A": {"Rh": [2.02, 2.03, 2.03, 2.27]}, "next_atom_beyond_those_A": 2.63, "Voronoi_volume_A3": 10.9, "Bader_charge_e": -0.16}, "top_over_its_two_ends_eV": {"r²SCAN": [1.34, 0.28]}, "top_over_the_lowest_form_eV": {"r²SCAN": 1.41}}], "lowest_route_along_[1-10]": {"hops_in_a_repeat": 2, "repeat_A": {"[1-10]": 1.34, "[11-2]": 2.33}, "highest_hop": 1, "migration_barrier_eV": {"r²SCAN": 1.41, "PBEsol": 1.53, "RPBE": 1.35}}, "lowest_route_along_[11-2]": {"hops_in_a_repeat": 2, "repeat_A": {"[1-10]": 1.34, "[11-2]": 2.33}, "highest_hop": 1, "migration_barrier_eV": {"r²SCAN": 1.41, "PBEsol": 1.53, "RPBE": 1.35}}}], "result": {"in the perfect crystal": {"carried_in_r²SCAN_by": "S in place of Rh, with one Rh vacancy", "activation_energy_eV": {"r²SCAN": 2.17, "PBEsol": 2.5, "RPBE": 2.07}}, "along [1-10]": {"carried_in_r²SCAN_by": "S in place of Rh, with one Rh vacancy", "activation_energy_eV": {"r²SCAN": 2.07, "PBEsol": 2.42, "RPBE": 2.0}}, "along [11-2]": {"carried_in_r²SCAN_by": "S in place of Rh, with one Rh vacancy", "activation_energy_eV": {"r²SCAN": 2.07, "PBEsol": 2.42, "RPBE": 2.0}}, "segregation_energy_eV_negative_if_bound": {"r²SCAN": -0.08, "PBEsol": -0.1, "RPBE": -0.08}, "easiest_top_over_the_lowest_state_in_the_perfect_crystal_eV": {"r²SCAN": 1.99, "PBEsol": 2.32, "RPBE": 1.92}, "easiest_direction_less_the_perfect_crystal_eV": {"r²SCAN": -0.1, "PBEsol": -0.09, "RPBE": -0.08}, "agreement": "The methods agree on the sign. In r²SCAN, PBEsol and RPBE the activation energy is lower along the boundary. They span 0.02 eV, or 20% of the largest.", "with_the_segregation_energy_counted": {"about": "That difference plus the segregation energy is the change in the activation energy of the flux of S, while it's dilute and in equilibrium with the perfect crystal. A strongly bound one soon fills its sites, and then gains less.", "easiest_direction_less_the_perfect_crystal_eV": {"r²SCAN": -0.18, "PBEsol": -0.19, "RPBE": -0.16}, "agreement": "The methods agree on the sign. In r²SCAN, PBEsol and RPBE that flux has a lower activation energy along the boundary. They span 0.03 eV, or 16% of the largest."}, "log10_rates": {"about": "The common logarithm of (kT/h) exp(−E/kT), per second, with that activation energy as E. The prefactor is assumed, and entropies and correlation are left out, so it may be off by a few powers of ten.", "at_100_C": {"easiest direction": {"r²SCAN": -15.1, "PBEsol": -19.8, "RPBE": -14.1, "spread": 5.7}, "perfect crystal": {"r²SCAN": -16.4, "PBEsol": -20.9, "RPBE": -15.1, "spread": 5.8}}, "at_400_C": {"easiest direction": {"r²SCAN": -2.4, "PBEsol": -5.0, "RPBE": -1.8, "spread": 3.2}, "perfect crystal": {"r²SCAN": -3.1, "PBEsol": -5.6, "RPBE": -2.4, "spread": 3.2}}}}, "structures": {"of": "S in place of Rh, with one Rh vacancy, at the boundary, relaxed in r²SCAN", "cell_A": [[8.0623, 4.6548, 0.0], [-8.0623, 4.6548, 0.0], [0.0, 0.0, 26.3366]], "boundary_at_z_A": 13.17, "symbols": "Rh Rh Rh Rh Rh Rh Rh Rh Rh Rh Rh Rh Rh Rh Rh Rh Rh Rh Rh Rh Rh Rh Rh Rh Rh Rh Rh Rh Rh Rh Rh Rh Rh Rh Rh Rh Rh Rh Rh Rh Rh Rh Rh Rh Rh Rh Rh Rh Rh Rh Rh Rh Rh Rh Rh Rh Rh Rh Rh Rh Rh Rh Rh Rh Rh Rh Rh Rh Rh Rh Rh Rh Rh Rh Rh Rh Rh Rh Rh Rh Rh Rh Rh Rh Rh Rh Rh Rh Rh Rh Rh Rh Rh Rh Rh Rh Rh Rh Rh Rh Rh Rh Rh Rh Rh Rh Rh Rh Rh Rh Rh Rh Rh Rh Rh Rh Rh Rh Rh Rh Rh Rh Rh Rh Rh Rh Rh Rh Rh Rh Rh Rh Rh Rh Rh Rh Rh Rh Rh Rh Rh Rh S", "lowest_form_A": [[-3.36, 5.82, 0.0], [-2.02, 3.49, 0.0], [-0.67, 5.82, 0.0], [0.67, 8.15, 0.0], [0.67, 3.49, 0.0], [2.02, 5.82, 0.0], [3.36, 8.15, 0.0], [2.02, 1.16, 0.0], [3.36, 3.49, 0.0], [4.7, 5.82, 0.0], [6.05, 3.49, 0.0], [7.39, 5.82, 0.0], [-4.7, 5.04, 2.2], [-2.02, 6.59, 4.39], [-3.36, 5.82, 6.59], [-4.7, 5.04, 8.8], [-2.02, 6.61, 10.96], [-2.02, 6.61, 15.37], [-4.7, 5.04, 17.54], [-3.36, 5.82, 19.74], [-2.02, 6.59, 21.94], [-4.7, 5.04, 24.14], [-3.36, 2.72, 2.2], [-0.68, 4.26, 4.39], [-2.02, 3.49, 6.59], [-3.36, 2.71, 8.79], [-0.67, 4.26, 10.98], [-0.67, 4.26, 15.36], [-3.36, 2.71, 17.55], [-2.02, 3.49, 19.74], [-0.68, 4.26, 21.94], [-3.36, 2.72, 24.14], [-2.02, 5.04, 2.2], [0.67, 6.59, 4.4], [-0.68, 5.82, 6.59], [-2.02, 5.04, 8.79], [0.67, 6.59, 10.98], [-0.75, 5.75, 13.17], [0.67, 6.59, 15.36], [-2.02, 5.04, 17.55], [-0.68, 5.82, 19.75], [0.67, 6.59, 21.94], [-2.02, 5.04, 24.14], [-0.67, 7.37, 2.2], [2.01, 8.92, 4.39], [0.66, 8.14, 6.6], [-0.67, 7.37, 8.78], [2.01, 8.94, 10.98], [0.65, 8.13, 13.17], [2.01, 8.94, 15.35], [-0.67, 7.37, 17.55], [0.66, 8.14, 19.74], [2.01, 8.92, 21.94], [-0.67, 7.37, 24.13], [-0.67, 2.71, 2.2], [2.01, 4.26, 4.39], [0.67, 3.48, 6.6], [-0.68, 2.72, 8.79], [2.01, 4.27, 10.98], [0.64, 3.47, 13.17], [2.01, 4.27, 15.35], [-0.68, 2.71, 17.55], [0.67, 3.48, 19.74], [2.01, 4.27, 21.94], [-0.67, 2.71, 24.13], [0.67, 5.04, 2.2], [3.36, 6.59, 4.39], [2.01, 5.81, 6.6], [0.67, 5.04, 8.79], [3.37, 6.59, 10.98], [1.99, 5.81, 13.17], [3.37, 6.59, 15.36], [0.67, 5.04, 17.55], [2.01, 5.81, 19.74], [3.36, 6.59, 21.94], [0.67, 5.04, 24.13], [2.01, 7.37, 2.2], [4.7, 8.92, 4.39], [3.35, 8.14, 6.59], [2.02, 7.37, 8.79], [4.74, 8.93, 11.03], [3.35, 8.12, 13.17], [4.74, 8.93, 15.3], [2.02, 7.37, 17.54], [3.35, 8.14, 19.74], [4.7, 8.92, 21.94], [2.01, 7.37, 24.13], [0.67, 0.39, 2.2], [3.36, 1.94, 4.39], [2.02, 1.16, 6.59], [0.67, 0.39, 8.79], [3.35, 1.95, 10.99], [2.01, 1.17, 13.17], [3.35, 1.95, 15.35], [0.67, 0.39, 17.55], [2.01, 1.16, 19.74], [3.36, 1.94, 21.94], [0.67, 0.39, 24.13], [2.01, 2.72, 2.2], [4.7, 4.27, 4.39], [3.36, 3.49, 6.59], [2.01, 2.72, 8.78], [4.7, 4.26, 10.98], [3.36, 3.49, 13.17], [4.7, 4.26, 15.35], [2.01, 2.72, 17.55], [3.36, 3.49, 19.75], [4.7, 4.27, 21.94], [2.01, 2.71, 24.13], [3.36, 5.04, 2.2], [6.04, 6.59, 4.39], [4.7, 5.82, 6.59], [3.36, 5.04, 8.79], [6.05, 6.6, 11.0], [4.72, 5.84, 13.17], [6.05, 6.6, 15.34], [3.36, 5.04, 17.55], [4.7, 5.82, 19.75], [6.04, 6.59, 21.94], [3.36, 5.04, 24.13], [4.7, 2.72, 2.2], [7.39, 4.26, 4.39], [6.04, 3.5, 6.6], [4.7, 2.71, 8.79], [7.39, 4.27, 10.98], [6.02, 3.5, 13.17], [7.39, 4.27, 15.35], [4.7, 2.71, 17.55], [6.04, 3.5, 19.74], [7.39, 4.26, 21.94], [4.7, 2.72, 24.13], [6.05, 5.04, 2.2], [8.73, 6.59, 4.39], [7.39, 5.82, 6.59], [6.04, 5.04, 8.79], [8.72, 6.6, 10.98], [7.38, 5.84, 13.17], [8.72, 6.6, 15.36], [6.04, 5.04, 17.55], [7.39, 5.82, 19.75], [8.73, 6.59, 21.94], [6.04, 5.04, 24.13], [-2.92, 5.04, 13.17]], "top_of_the_easiest_route_A": [[-3.36, 5.82, 0.0], [-2.02, 3.49, 0.0], [-0.67, 5.82, 0.0], [0.67, 8.15, 0.0], [0.67, 3.49, 0.0], [2.02, 5.82, 0.0], [3.36, 8.15, 0.0], [2.02, 1.16, 0.0], [3.36, 3.49, 0.0], [4.7, 5.82, 0.0], [6.05, 3.49, 0.0], [7.39, 5.82, 0.0], [-4.7, 5.05, 2.2], [-2.0, 6.6, 4.39], [-3.34, 5.82, 6.6], [-4.68, 5.05, 8.8], [-3.39, 5.79, 13.2], [-2.03, 6.55, 15.34], [-4.73, 5.03, 17.55], [-3.38, 5.8, 19.75], [-2.03, 6.58, 21.95], [-4.71, 5.04, 24.13], [-3.35, 2.72, 2.2], [-0.66, 4.28, 4.4], [-2.0, 3.5, 6.6], [-3.32, 2.72, 8.8], [-2.06, 3.45, 13.21], [-0.71, 4.27, 15.33], [-3.39, 2.7, 17.55], [-2.04, 3.48, 19.75], [-0.69, 4.26, 21.95], [-3.37, 2.71, 24.13], [-2.01, 5.05, 2.2], [0.68, 6.6, 4.39], [-0.66, 5.82, 6.59], [-1.96, 5.01, 8.86], [0.79, 6.62, 10.94], [-1.18, 5.41, 11.82], [0.62, 6.56, 15.32], [-2.04, 5.03, 17.56], [-0.69, 5.8, 19.74], [0.66, 6.58, 21.94], [-2.02, 5.04, 24.14], [-0.67, 7.38, 2.2], [2.03, 8.93, 4.38], [0.7, 8.16, 6.57], [-0.62, 7.37, 8.76], [2.02, 8.95, 10.98], [0.64, 8.11, 13.18], [1.98, 8.9, 15.37], [-0.7, 7.35, 17.55], [0.65, 8.13, 19.74], [2.0, 8.91, 21.94], [-0.68, 7.36, 24.14], [-0.67, 2.72, 2.2], [2.02, 4.27, 4.39], [0.68, 3.5, 6.59], [-0.65, 2.74, 8.82], [1.98, 4.29, 10.98], [0.57, 3.56, 13.12], [1.96, 4.25, 15.35], [-0.7, 2.7, 17.55], [0.65, 3.48, 19.75], [2.0, 4.26, 21.94], [-0.68, 2.71, 24.13], [0.68, 5.05, 2.2], [3.36, 6.6, 4.4], [2.02, 5.83, 6.59], [0.69, 5.03, 8.8], [3.38, 6.6, 10.97], [1.96, 5.79, 13.16], [3.32, 6.57, 15.36], [0.64, 5.03, 17.54], [1.99, 5.8, 19.75], [3.34, 6.58, 21.94], [0.66, 5.04, 24.14], [2.02, 7.37, 2.2], [4.72, 8.93, 4.39], [3.38, 8.16, 6.58], [2.06, 7.39, 8.77], [4.69, 8.89, 11.01], [3.31, 8.11, 13.19], [4.67, 8.9, 15.38], [1.98, 7.35, 17.55], [3.33, 8.13, 19.74], [4.69, 8.91, 21.94], [2.01, 7.36, 24.13], [0.68, 0.39, 2.2], [3.37, 1.94, 4.4], [2.03, 1.17, 6.59], [0.7, 0.41, 8.78], [3.34, 1.93, 11.01], [1.98, 1.15, 13.17], [3.32, 1.92, 15.37], [0.64, 0.37, 17.54], [1.99, 1.15, 19.75], [3.34, 1.93, 21.94], [0.66, 0.38, 24.13], [2.02, 2.72, 2.2], [4.71, 4.28, 4.39], [3.37, 3.5, 6.59], [2.02, 2.73, 8.8], [4.68, 4.26, 11.0], [3.31, 3.46, 13.18], [4.67, 4.24, 15.36], [1.98, 2.7, 17.55], [3.34, 3.47, 19.74], [4.69, 4.26, 21.94], [2.01, 2.71, 24.13], [3.37, 5.05, 2.2], [6.06, 6.61, 4.4], [4.72, 5.82, 6.59], [3.37, 5.06, 8.78], [6.08, 6.64, 10.98], [4.68, 5.79, 13.17], [6.02, 6.56, 15.37], [3.33, 5.02, 17.54], [4.68, 5.8, 19.75], [6.03, 6.58, 21.94], [3.35, 5.04, 24.13], [4.71, 2.72, 2.2], [7.4, 4.28, 4.4], [6.06, 3.5, 6.57], [4.7, 2.7, 8.78], [7.41, 4.28, 10.99], [6.05, 3.41, 13.2], [7.36, 4.23, 15.36], [4.67, 2.7, 17.55], [6.02, 3.48, 19.75], [7.38, 4.26, 21.94], [4.69, 2.71, 24.13], [6.05, 5.05, 2.2], [8.74, 6.6, 4.39], [7.41, 5.83, 6.59], [6.07, 5.08, 8.77], [8.71, 6.65, 10.98], [7.35, 5.81, 13.16], [8.7, 6.58, 15.35], [6.02, 5.02, 17.55], [7.37, 5.81, 19.74], [8.72, 6.58, 21.94], [6.04, 5.04, 24.13], [-1.96, 7.09, 10.59]]}, "run_times": ["search for forms and paths on the learned potential PET-MAD, 25 runs (107 to 145 atoms): 3 to 1,666 s each on 8 vCPUs (AMD EPYC, Intel Xeon).", "search for forms and paths on the learned potential PET-MAD, 2 runs (143 to 145 atoms): 1,326 to 1,556 s each on 16 vCPUs (AMD EPYC, Intel Xeon).", "r²SCAN relaxations of forms, paths and saddles in the DFT code, 18 runs (143 to 145 atoms): 146 to 2,125 s each on 16 vCPUs (AMD EPYC, Intel Xeon).", "r²SCAN single point, with a search for lower electronic states, in the DFT code, 17 runs (107 to 145 atoms): 33 to 67 s each on one H100.", "PBEsol stresses of the perfect crystal, for its lattice, in the DFT code (1 atoms): 6 s on 16 vCPUs (AMD EPYC).", "PBEsol single point, with a search for lower electronic states, in the DFT code, 7 runs (143 to 145 atoms): 25 to 32 s each on one H100.", "RPBE stresses of the perfect crystal, for its lattice, in the DFT code (1 atoms): 5 s on 16 vCPUs (AMD EPYC).", "RPBE single point, with a search for lower electronic states, in the DFT code, 7 runs (143 to 145 atoms): 28 to 32 s each on one H100.", "r²SCAN single point, with a search for lower electronic states, in the DFT code, 2 runs (108 to 144 atoms): 39 to 54 s each on one H200.", "PBEsol single point, with a search for lower electronic states, in the DFT code (144 atoms): 29 s on one H200.", "RPBE single point, with a search for lower electronic states, in the DFT code (144 atoms): 31 s on one H200.", "r²SCAN relaxations of forms, paths and saddles in the DFT code, 16 runs (107 to 109 atoms): 236 to 4,610 s each on 8 vCPUs (AMD EPYC, Intel Xeon).", "r²SCAN single point, with a search for lower electronic states, in the DFT code, 4 runs (108 to 109 atoms): 283 to 557 s each on 16 vCPUs (AMD EPYC, Intel Xeon).", "PBEsol single point, with a search for lower electronic states, in the DFT code, 6 runs (107 to 109 atoms): 139 to 1,728 s each on 8 vCPUs (AMD EPYC, Intel Xeon).", "RPBE single point, with a search for lower electronic states, in the DFT code, 6 runs (107 to 109 atoms): 259 to 1,487 s each on 8 vCPUs (AMD EPYC, Intel Xeon)."]}